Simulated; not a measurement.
{"formula": "Hf4V3Mn5", "space_group": "Amm2", "property": "Bader charges", "method": {"name": "r²SCAN, with Bader's analysis of the density", "program": "our DFT code", "known_error": "In our tests on over 100 crystals, our DFT code's and VASP's mean charges of an element differed by 0.01 e in the median, and by about 0.3 e at most, in perchlorates, where our DFT code's match a calculation with all the electrons."}, "notes": ["Sites are numbered by element in the order of the structure's list, and are given only where an element's atoms differ by 0.05 e or more.", "A Bader charge is not an oxidation state: in a salt it's usually smaller, and in an alloy it also counts how the atoms share the space.", "Our own script averages the atoms' charges, and gives any maximum of the density on a bond between two like atoms of a non-metal or metalloid to those atoms.", "Electrons between the atoms, as in an electride, count as an atom's unless the density has a maximum there.", "The values leave out spin–orbit coupling.", "The remaining notes are on the crystal's structure and ground state.", "r²SCAN can give a metal moments that are too large, or that the real one lacks, and can choose the wrong order."], "structure": {"cell": {"a": 8.017, "b": 5.268, "c": 8.933}, "sites": [["Hf", "4c", 0.1924, 0, 0], ["Hf", "4c", 0.3152, 0, 0.3328], ["V", "2a", 0, 0, 0.4963], ["V", "4c", 0.2579, 0, 0.6684], ["Mn", "2b", 0.5, 0, 0.8376], ["Mn", "4d", 0, 0.2466, 0.2516], ["Mn", "4e", 0.5, 0.2441, 0.0817]], "relaxed_in": "r²SCAN", "starting_structure": "a guess, made by putting other elements into another crystal's structure, and relaxing or resizing it with learned potentials"}, "values": {"mean_charges_e": {"Hf": 1.11, "V": 0.0, "Mn": -0.89}, "charges_of_unlike_sites_e": {"V1": -0.1, "V2": 0.05, "Mn1": -0.81, "Mn2": -1.02, "Mn3": -0.8}, "mean_basin_volumes_Å3": {"Hf": 15.7, "V": 14.3, "Mn": 16.6}}, "ground_state": {"method": "r²SCAN", "program": "our DFT code", "energy_above_hull_meV_per_atom": 15, "magnetic_order": "ferrimagnetic"}, "run_times": {"this_property": ["Our DFT code, r²SCAN single point with Bader charges (12 atoms, 480 k-points, spin-polarised): 1.7 min on 16 vCPUs (AMD EPYC)."]}}